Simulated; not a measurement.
{"material": "P4/mmm CoPt(101) on Fm-3m Mg₂Si(111)", "family": "metals on semiconductors and insulators", "design": {"substrate": "Mg2Si", "film": "CoPt", "fit": 1}, "method": "One abrupt interface between two stoichiometric slabs in vacuum, at 0 K, with the film strained to the substrate. Indices are on the axes of each space group's standard setting. Each crystal was relaxed beforehand in r²SCAN+rVV10 in VASP. The learned potential PET-MAD ranked its faces and endings, and with D3 chose the arrangement, and but for magnetic metals and some other magnets set the film's thinning and inner displacements and each slab's far face, which DFT holds as they are. r²SCAN+rVV10 in our DFT code (PAW, 480 eV, dipole correction) relaxed up to 6 Å on each side of the interface, and the same atoms of each slab alone, for up to three pairs of endings. The values are those of the pair with the highest work of separation less the cost of its two cuts, which is the potential's less what the bare slabs gain in DFT. Band edges are those of the unstrained bulk crystals in HSE06, plus any spin–orbit shift from r²SCAN in VASP, lined up by the atoms' potentials in each slab's middle, and followed to the interface along any field there.", "check_against_measurements": {"summary": "The barriers were compared with published measurements on 249 pairs, whatever face was measured and with a pair's two barriers related by its measured gap, and were 0.45 eV off for electrons and 0.53 for holes (root mean square), with the largest misses on wide gaps. Their differences between two substrates under one metal beat predicting none, though for electrons only narrowly without the gaps of over 5 eV, but those between two metals on one substrate didn't: they were 0.44 eV off against 0.38, though 70% of those measured at 0.2 eV or more had the right sign. The works were compared with those of 62 pairs, mostly from liquid drops on ceramics or glass and then raised by 28% (the median by which the solid metals' calculated surface energies exceed their liquids' measured surface tensions), and were 0.76 J/m² too high on average, most of all on nitrides, SiC and diamond, and their differences were worse than predicting none (1.04 against 0.54 J/m²). The dipole is unchecked. Where two metals' barriers were calculated to differ by 0.65 eV or more, the measured difference was typically a third of that, so a ranking of metals is the calculation's, and may not hold in real contacts. The 25 electron barriers that were calculated at 0.6 eV or less, with 1.5 eV or more for holes, were 0.5 eV too low on average. About a fifth of the library was added after this comparison: most of its magnets, ordered alloys and semimetals, every crystal of over 24 atoms, and those with Pr, Nd or a noble gas. Eleven electron barriers with those metals, seven of them Cr's, were then 0.77 eV off, or 0.43 without Cr on BN, which was 2.2 eV too low. Three more were stopped unfinished.", "properties": {"electron barrier": {"bar": "missed, with an error in a change of substrate of 0.63 eV, against a bar of 0.40 and 1.31 for predicting no change", "least_change_taken_as_resolved": "0.65 eV"}, "hole barrier": {"bar": "missed, with an error in a change of substrate of 0.80 eV, against a bar of 0.40 and 1.71 for predicting no change", "least_change_taken_as_resolved": "0.8 eV"}}, "failed": {"a barrier's change between two metals on one substrate": "an error of 0.44 eV, against a bar of 0.40 and 0.38 for predicting no change", "work of separation": "an error in a change of 1.04 J/m², against a bar of 0.45 and 0.54 for predicting no change"}}, "known_limit": "Against measurements of liquid metals on crystals with a gap, this method's works of separation did worse than predicting no change. They are those of ideal, clean faces, and can be many times the measured ones, above all on diamond, SiC and nitrides. Our DFT code often warns that a k-mesh, which is shifted off Γ, lacks the crystal's symmetry. For 107 bulk crystals with that warning, the HSE06 gaps were within 0.1 eV of VASP's. Its effect on the slabs is untested.", "warnings": ["Nothing tests how far the two crystals would react in time, or whether this interface could be grown. Other faces, endings or oxygen contents can give very different values."], "substrate": {"formula": "Mg2Si", "space_group": "Fm-3m", "lattice_lengths_A": [6.322, 6.322, 6.322], "face": "(111)", "cells_in_the_ending": 1, "outer_planes_before_relaxing": "Mg, Si at 0.9 Å, Mg at 1.8 Å", "on_the_relaxed_bare_face": "each element's outermost atom lies at a depth of 0.0 Å for Mg and 0.7 Å for Si", "hse06_gap_eV": 0.54, "r2scan_rvv10_gap_without_spin_orbit_coupling_eV": 0.4, "spin_orbit_coupling_included": false, "bare_ionisation_energy_eV": 3.42, "bare_electron_affinity_eV": 2.88}, "film": {"formula": "CoPt", "space_group": "P4/mmm", "lattice_lengths_A": [2.672, 2.672, 3.711], "face": "(101)", "cells_in_the_ending": 1, "outer_planes_before_relaxing": "CoPt, CoPt at 2.2 Å", "on_the_relaxed_bare_face": "each element's outermost atom lies at a depth of 0.0 Å for Pt and 0.1 Å for Co", "note": "The lattice lengths are the unstrained crystal's, and the bare levels the strained film's.", "bare_work_function_eV": 5.26}, "fit": "3 cells of CoPt(101) on 2 of Mg₂Si(111), with [10-1] along [10-1], in 34.6 Å² and 78 atoms; the film is strained by −2.2% and −3.4% in the plane and +3.1% along its normal", "values": {"electron_barrier_eV": 0.11, "hole_barrier_eV": 0.43, "work_of_separation_J_per_m2": 2.1, "shortest_distance_across_A": 2.47, "interface_dipole_eV": 2.27}, "standard_errors": {}, "definitions": {"electron_barrier_eV": "The substrate's conduction edge less the Fermi level.", "hole_barrier_eV": "The Fermi level less the substrate's valence edge.", "work_of_separation_J_per_m2": "The energy to part the interface into two relaxed slabs, with the film still strained.", "shortest_distance_across_A": "The shortest distance between an atom of the substrate and one of the film.", "interface_dipole_eV": "How far joining raises the film's levels against the substrate's, from where a common vacuum level puts them."}, "search": ["the learned potential PET-MAD, with D3's dispersion, relaxed 32 placings, and has a work of separation of 3.00 J/m² for this one", "Mg₂Si ends, before relaxing and in one cell of its face, in Mg, Si at 0.9 Å, Mg at 1.8 Å", "CoPt ends, before relaxing and in one cell of its face, in CoPt, CoPt at 2.2 Å", "CoPt's (101) is (111) on the fcc-like axes that are often used for it", "the potential has no spin, and was given Ni in place of Co", "in the search, ferromagnetic CoPt kept its bulk's structure throughout"], "other_endings": [], "bonding": "shortest distance across 2.47 Å (Pt–Si, the film's atom first); contacts within 1.17 times their covalent radii and 0.7 Å of both atoms' shortest: Pt–Si 8.7 per nm² at 2.47–2.49 Å, Co–Si 8.7 per nm² at 2.52–2.57 Å, Pt–Mg 8.7 per nm² at 2.55–2.61 Å, Co–Mg 8.7 per nm² at 2.61–2.67 Å", "structure": {"cell_A": [[4.47, 0.0, 0.0], [0.0, 7.743, 0.0], [0.0, 0.0, 50.4]], "symbols": "Mg Si Mg Mg Si Mg Mg Si Mg Mg Si Mg Mg Si Mg Mg Si Mg Mg Si Mg Mg Si Mg Mg Si Mg Mg Si Mg Mg Si Mg Mg Si Mg Mg Si Mg Mg Si Mg Co Pt Co Pt Co Pt Co Pt Co Pt Co Pt Co Pt Co Pt Co Pt Co Pt Co Pt Co Pt Co Pt Co Pt Co Pt Co Pt Co Pt Co Pt", "substrate_atoms": 42, "positions_from_the_learned_potential_A": [[0.0, 2.58, 7.31], [0.0, 0.0, 7.99], [2.24, 1.29, 8.98], [0.0, 0.0, 10.76], [2.24, 1.29, 11.69], [4.47, 2.58, 12.59], [2.24, 1.29, 14.41], [0.0, 2.58, 15.32], [0.0, 0.0, 16.24], [0.0, 2.58, 18.06], [0.0, 0.0, 18.97], [2.24, 1.29, 19.89], [0.0, 0.0, 21.71], [2.24, 1.29, 22.62], [0.0, 2.58, 23.54], [2.24, 1.29, 25.36], [4.47, 2.58, 26.24], [4.47, 0.0, 27.24], [0.02, 2.59, 28.92], [4.44, 0.01, 30.05], [2.25, 1.29, 29.82], [2.24, 6.45, 7.31], [2.24, 3.87, 7.99], [0.0, 5.16, 8.98], [2.24, 3.87, 10.76], [0.0, 5.16, 11.69], [2.24, 6.45, 12.59], [4.47, 5.16, 14.41], [2.24, 6.45, 15.32], [2.24, 3.87, 16.24], [2.24, 6.45, 18.06], [2.24, 3.87, 18.97], [4.47, 5.16, 19.89], [2.24, 3.87, 21.71], [0.0, 5.16, 22.62], [2.24, 6.45, 23.54], [0.0, 5.16, 25.36], [2.24, 6.45, 26.26], [2.23, 3.87, 27.21], [2.21, 6.45, 28.95], [2.26, 3.87, 29.99], [4.45, 5.17, 29.87], [0.58, 1.29, 43.09], [2.81, 2.58, 43.09], [2.1, 1.29, 40.85], [4.34, 2.58, 40.85], [3.63, 1.29, 38.62], [1.39, 2.58, 38.62], [0.68, 1.29, 36.38], [2.92, 2.58, 36.38], [2.21, 1.29, 34.15], [4.45, 2.58, 34.15], [3.74, 1.29, 31.91], [1.5, 2.58, 31.91], [0.58, 3.87, 43.09], [2.81, 5.16, 43.09], [2.1, 3.87, 40.85], [4.34, 5.16, 40.85], [3.63, 3.87, 38.62], [1.39, 5.16, 38.62], [0.68, 3.87, 36.38], [2.92, 5.16, 36.38], [2.21, 3.87, 34.15], [4.45, 5.16, 34.15], [3.74, 3.87, 31.91], [1.5, 5.16, 31.91], [0.58, 6.45, 43.09], [2.81, 7.74, 43.09], [2.1, 6.45, 40.85], [4.34, 7.74, 40.85], [3.63, 6.45, 38.62], [1.39, 7.74, 38.62], [0.68, 6.45, 36.38], [2.92, 7.74, 36.38], [2.21, 6.45, 34.15], [4.45, 7.74, 34.15], [3.74, 6.45, 31.91], [1.5, 7.74, 31.91]], "relaxed_positions_A": [[0.0, 2.58, 7.31], [0.0, 0.0, 7.99], [2.24, 1.29, 8.98], [0.0, 0.0, 10.76], [2.24, 1.29, 11.69], [4.47, 2.58, 12.59], [2.24, 1.29, 14.41], [0.0, 2.58, 15.32], [0.0, 0.0, 16.24], [0.0, 2.58, 18.06], [0.0, 0.0, 18.97], [2.24, 1.29, 19.89], [0.0, 0.0, 21.71], [2.24, 1.29, 22.62], [0.0, 2.58, 23.54], [2.24, 1.29, 25.36], [4.47, 2.58, 26.24], [4.47, -0.0, 27.21], [0.01, 2.6, 28.89], [4.44, 0.01, 30.0], [2.25, 1.28, 29.83], [2.24, 6.45, 7.31], [2.24, 3.87, 7.99], [0.0, 5.16, 8.98], [2.24, 3.87, 10.76], [0.0, 5.16, 11.69], [2.24, 6.45, 12.59], [4.47, 5.16, 14.41], [2.24, 6.45, 15.32], [2.24, 3.87, 16.24], [2.24, 6.45, 18.06], [2.24, 3.87, 18.97], [4.47, 5.16, 19.89], [2.24, 3.87, 21.71], [0.0, 5.16, 22.62], [2.24, 6.45, 23.54], [0.0, 5.16, 25.36], [2.23, 6.45, 26.25], [2.24, 3.87, 27.19], [2.21, 6.43, 28.93], [2.24, 3.86, 29.94], [4.42, 5.16, 29.96], [0.66, 1.28, 43.08], [2.89, 2.57, 43.08], [2.19, 1.28, 40.84], [4.42, 2.57, 40.84], [3.71, 1.28, 38.61], [1.48, 2.57, 38.61], [0.7, 1.28, 36.44], [2.94, 2.58, 36.39], [2.23, 1.28, 34.16], [4.47, 2.58, 34.23], [3.72, 1.28, 32.06], [1.44, 2.59, 31.92], [0.66, 3.87, 43.08], [2.89, 5.16, 43.08], [2.19, 3.87, 40.84], [4.42, 5.16, 40.84], [3.71, 3.87, 38.61], [1.48, 5.16, 38.61], [0.71, 3.88, 36.42], [2.95, 5.16, 36.38], [2.22, 3.87, 34.2], [4.47, 5.16, 34.17], [3.68, 3.81, 32.07], [1.56, 5.17, 31.95], [0.66, 6.45, 43.08], [2.89, 7.74, 43.08], [2.19, 6.45, 40.84], [4.42, 7.74, 40.84], [3.71, 6.45, 38.61], [1.48, 7.74, 38.61], [0.7, 6.44, 36.42], [2.93, 7.74, 36.4], [2.23, 6.46, 34.19], [4.48, 7.74, 34.25], [3.71, 6.52, 32.07], [1.48, 7.73, 31.96]], "largest_force_eV_per_A": 0.053}, "run_times": ["structure search with the learned potential PET-MAD and D3 (78 atoms): 102 s on 16 vCPUs (AMD EPYC).", "r²SCAN+rVV10 potentials and edges of a bulk crystal in our DFT code (3 atoms): 5 s on 16 vCPUs (AMD EPYC).", "HSE06 band edges of a bulk crystal in our DFT code (3 atoms): 7 s on 16 vCPUs (AMD EPYC).", "r²SCAN+rVV10 relaxation of a slab in our DFT code, 3 runs (36 to 78 atoms): 17 to 1,034 s each on 16 vCPUs (AMD EPYC).", "r²SCAN+rVV10 single point of a slab in our DFT code, 3 runs (36 to 78 atoms): 53 to 1,015 s each on 16 vCPUs (AMD EPYC, Intel Xeon)."]}